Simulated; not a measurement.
{"formula": "RbPb2Cl5", "space_group": "P2_1/c", "property": "cell", "units": {"volume": "Å³ per atom", "a": "Å", "b": "Å", "c": "Å", "β": "degrees"}, "notes": ["A calculated cell leaves out zero-point and thermal expansion, unless its method names them.", "A method without structure_from relaxed the crystal itself. Its time sums all of its runs on this crystal, with any search of magnetic orders. A method with structure_from starts from that ground state, whose runs its time leaves out, and so does one with relaxed_again_from, which then relaxes the crystal by its own method. Runs on elements and free atoms, which many crystals share, are mostly left out too. Machines differ, so like runs' times can differ severalfold. K-points are counted before symmetry."], "calculated": {"the local density approximation": [{"method": "LDA", "program": "our DFT code", "values": {"volume": 25.93, "a": 8.785, "b": 7.741, "c": 12.203, "β": 90.14}, "vCPU_hours": 0.73, "longest_run": "Our DFT code, LDA single point with band energies (32 atoms, 18 k-points, bands at 59 k-points): 43 s on 16 vCPUs (Intel Xeon)"}], "GGAs": [{"method": "AM05", "program": "VASP 6.6.1", "values": {"volume": 29.07, "a": 8.993, "b": 8.163, "c": 12.673, "β": 90.4}}, {"method": "BLYP", "program": "our DFT code", "values": {"volume": 37.49}, "vCPU_hours": 0.59, "longest_run": "Our DFT code, BLYP relaxation (32 atoms, 12 k-points, 11 steps): 35 s on 16 vCPUs (Intel Xeon)"}, {"method": "PBE", "program": "VASP 6.6.1", "values": {"volume": 30.4, "a": 9.094, "b": 8.351, "c": 12.81, "β": 90.57}}, {"method": "PBE", "program": "our DFT code", "values": {"volume": 30.37, "a": 9.094, "b": 8.345, "c": 12.809, "β": 90.56}, "vCPU_hours": 0.6, "longest_run": "Our DFT code, PBE single point with band energies (32 atoms, 12 k-points, bands at 23 k-points): 56 s on 16 vCPUs (Intel Xeon)"}, {"method": "PBEsol", "program": "our DFT code", "values": {"volume": 27.57, "a": 8.92, "b": 7.917, "c": 12.49, "β": 90.13}, "vCPU_hours": 0.43, "longest_run": "Our DFT code, PBEsol single point with band energies (32 atoms, 12 k-points, bands at 29 k-points): 26 s on 16 vCPUs (Intel Xeon)"}, {"method": "PBEsol", "program": "VASP 6.6.1", "values": {"volume": 27.59, "a": 8.924, "b": 7.919, "c": 12.491, "β": 90.13}}, {"method": "revPBE", "program": "our DFT code", "values": {"volume": 38.53}, "vCPU_hours": 0.66, "longest_run": "Our DFT code, revPBE relaxation (32 atoms, 12 k-points, 11 steps): 49 s on 16 vCPUs (Intel Xeon)"}, {"method": "RPBE", "program": "our DFT code", "values": {"volume": 39.0}, "vCPU_hours": 0.65, "longest_run": "Our DFT code, RPBE single point with band energies (32 atoms, 8 k-points, bands at 51 k-points): 48 s on 16 vCPUs (Intel Xeon)"}], "GGAs with dispersion forces": [{"method": "BEEF-vdW", "program": "VASP 6.6.1", "values": {"volume": 31.47, "a": 9.187, "b": 8.488, "c": 12.917, "β": 90.62}}, {"method": "optB86b-vdW", "program": "VASP 6.6.1", "values": {"volume": 27.89, "a": 8.987, "b": 7.952, "c": 12.49, "β": 90.19}}, {"method": "optB88-vdW", "program": "VASP 6.6.1", "values": {"volume": 28.29, "a": 9.013, "b": 7.999, "c": 12.559, "β": 90.2}}, {"method": "PBE+D3", "program": "our DFT code", "values": {"volume": 28.24, "a": 8.997, "b": 7.985, "c": 12.577, "β": 90.17}, "vCPU_hours": 0.49, "longest_run": "Our DFT code, PBE+D3 single point with band energies (32 atoms, 12 k-points, bands at 58 k-points): 26 s on 16 vCPUs (Intel Xeon)"}, {"method": "rev-vdW-DF2", "program": "VASP 6.6.1", "values": {"volume": 28.1, "a": 8.994, "b": 7.978, "c": 12.531, "β": 90.2}}, {"method": "revPBE+D3", "program": "our DFT code", "values": {"volume": 28.45, "a": 9.048, "b": 7.988, "c": 12.596, "β": 90.17}, "vCPU_hours": 0.54, "longest_run": "Our DFT code, revPBE+D3 single point (32 atoms, 12 k-points, spin-polarised): 45 s on 4 vCPUs (Intel Xeon)"}, {"method": "rVV10", "program": "VASP 6.6.1", "values": {"volume": 28.43, "a": 9.033, "b": 7.999, "c": 12.593, "β": 90.18}}, {"method": "vdW-DF-cx", "program": "VASP 6.6.1", "values": {"volume": 27.65, "a": 8.973, "b": 7.919, "c": 12.454, "β": 90.15}}, {"method": "vdW-DF2", "program": "VASP 6.6.1", "values": {"volume": 30.81, "a": 9.195, "b": 8.283, "c": 12.948, "β": 90.25}}, {"method": "vdW-DF3-opt2", "program": "VASP 6.6.1", "values": {"volume": 27.74, "a": 8.969, "b": 7.938, "c": 12.469, "β": 90.2}}], "meta-GGAs": [{"method": "LAK", "program": "VASP 6.6.1", "values": {"volume": 29.35, "a": 9.074, "b": 8.126, "c": 12.739, "β": 90.21}}, {"method": "MS2", "program": "VASP 6.6.1", "values": {"volume": 28.37, "a": 8.973, "b": 8.032, "c": 12.596, "β": 90.17}}, {"method": "revTPSS", "program": "VASP 6.6.1", "values": {"volume": 28.74, "a": 9.053, "b": 8.018, "c": 12.669, "β": 90.09}}, {"method": "r²SCAN", "program": "our DFT code", "values": {"volume": 28.68, "a": 9.016, "b": 8.065, "c": 12.62, "β": 90.17}, "vCPU_hours": 0.8, "longest_run": "Our DFT code, r²SCAN single point with band energies (32 atoms, 12 k-points, bands at 81 k-points): 42 s on 16 vCPUs (AMD EPYC)"}, {"method": "r²SCAN", "program": "VASP 6.6.1", "values": {"volume": 28.67, "a": 9.017, "b": 8.063, "c": 12.621, "β": 90.17}}, {"method": "r²SCAN+D3", "program": "our DFT code", "values": {"volume": 27.93, "a": 8.975, "b": 7.966, "c": 12.502, "β": 90.13}, "vCPU_hours": 0.67, "longest_run": "Our DFT code, r²SCAN+D3 single point with band energies (32 atoms, 12 k-points, bands at 10 k-points): 29 s on 16 vCPUs (Intel Xeon)"}, {"method": "r²SCAN+D4", "program": "our DFT code", "values": {"volume": 28.17, "a": 8.992, "b": 7.995, "c": 12.541, "β": 90.14}, "vCPU_hours": 0.84, "longest_run": "Our DFT code, r²SCAN+D4 single point with band energies (32 atoms, 12 k-points, bands at 58 k-points): 40 s on 16 vCPUs (AMD EPYC)"}, {"method": "r²SCAN+rVV10", "program": "our DFT code", "values": {"volume": 27.69, "a": 8.969, "b": 7.933, "c": 12.452, "β": 90.12}, "vCPU_hours": 1.1, "longest_run": "Our DFT code, r²SCAN+rVV10 single point with band energies (32 atoms, 12 k-points, bands at 29 k-points): 68 s on 16 vCPUs (Intel Xeon)"}], "hybrid functionals": [{"method": "B3LYP", "program": "our DFT code", "values": {"volume": 34.99}, "vCPU_hours": 1.8, "longest_run": "Our DFT code, B3LYP relaxation (32 atoms, 4 k-points, 10 steps): 2.5 min on 16 vCPUs (AMD EPYC)"}, {"method": "HSE06", "program": "our DFT code", "values": {"volume": 29.67, "a": 9.04, "b": 8.25, "c": 12.73, "β": 90.49}, "vCPU_hours": 2.0, "longest_run": "Our DFT code, r²SCAN single point with band energies (32 atoms, 12 k-points, bands at 77 k-points): 97 s on 16 vCPUs (Intel Xeon)"}, {"method": "HSE06", "program": "VASP 6.6.1", "values": {"volume": 29.41, "a": 9.027, "b": 8.194, "c": 12.723, "β": 90.37}}, {"method": "HSE06+D3", "program": "our DFT code", "values": {"volume": 27.39, "a": 8.919, "b": 7.897, "c": 12.445, "β": 90.14}, "vCPU_hours": 2.5, "longest_run": "Our DFT code, HSE06 single point with band energies (32 atoms, 8 k-points, bands at 2 k-points): 1.9 min on 32 vCPUs (Intel Xeon)"}, {"method": "HSEsol", "program": "our DFT code", "values": {"volume": 27.64, "a": 8.911, "b": 7.943, "c": 12.496, "β": 90.14}, "vCPU_hours": 4.4, "longest_run": "Our DFT code, HSEsol relaxation (32 atoms, 4 k-points, 8 steps): 10 min on 16 vCPUs (AMD EPYC)"}, {"method": "PBE0", "program": "our DFT code", "values": {"volume": 29.52, "a": 9.037, "b": 8.216, "c": 12.722, "β": 90.41}, "vCPU_hours": 1.9, "longest_run": "Our DFT code, PBE0 single point with band energies (32 atoms, 8 k-points, bands at 2 k-points): 70 s on 32 vCPUs (AMD EPYC)"}, {"method": "r²SCAN0", "program": "our DFT code", "values": {"volume": 28.56, "a": 8.996, "b": 8.062, "c": 12.6, "β": 90.18}, "vCPU_hours": 2.2, "longest_run": "Our DFT code, r²SCAN0 relaxation (32 atoms, 4 k-points, 6 steps): 2.7 min on 16 vCPUs (Intel Xeon)"}, {"method": "r²SCANh", "program": "our DFT code", "values": {"volume": 28.63, "a": 9.007, "b": 8.068, "c": 12.609, "β": 90.16}, "vCPU_hours": 2.0, "longest_run": "Our DFT code, r²SCANh relaxation (32 atoms, 4 k-points, 5 steps): 1.9 min on 16 vCPUs (Intel Xeon)"}]}, "without_a_value": [{"methods": ["r²SCAN in ABINIT"], "why": "It gave no result. Our own script stopped ABINIT's run of band energies, because its log had been silent for 30 minutes. But ABINIT logs only the first k-point of such a run, so it was probably still working. That is listed as an error, though the stop was ours."}, {"methods": ["SCAN in VASP"], "why": "Our set-up doesn't run it."}, {"methods": ["r²SCAN-L in VASP"], "why": "Our set-up doesn't run it."}, {"methods": ["OFR2 in VASP"], "why": "Our set-up doesn't run it."}], "notes_on_the_results": {"notes": ["The starting structure is a guess, made by putting other elements into another crystal's structure, and relaxing or resizing it with learned potentials, with 32 atoms in the primitive cell."], "notes_on_several_methods": [{"methods": ["BLYP", "revPBE", "RPBE", "B3LYP"], "note": "Its relaxed structure has space group Pbam."}]}}